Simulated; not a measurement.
{"material": "Fm-3m Co₂FeGa(110) on I-42d MgSiAs₂(101)", "family": "metals on semiconductors and insulators", "design": {"substrate": "MgSiAs2", "film": "Co2FeGa", "fit": 1}, "method": "One abrupt interface between two stoichiometric slabs in vacuum, at 0 K, with the film strained to the substrate. Indices are on the axes of each space group's standard setting. Each crystal was relaxed beforehand in r²SCAN+rVV10 in VASP. The learned potential PET-MAD ranked its faces and endings, and with D3 chose the arrangement, and but for magnetic metals and some other magnets set the film's thinning and inner displacements and each slab's far face, which DFT holds as they are. r²SCAN+rVV10 in our DFT code (PAW, 480 eV, dipole correction) relaxed up to 6 Å on each side of the interface, and the same atoms of each slab alone, for up to three pairs of endings. The values are those of the pair with the highest work of separation less the cost of its two cuts, which is the potential's less what the bare slabs gain in DFT. Band edges are those of the unstrained bulk crystals in HSE06, plus any spin–orbit shift from r²SCAN in VASP, lined up by the atoms' potentials in each slab's middle, and followed to the interface along any field there.", "check_against_measurements": {"summary": "The barriers were compared with published measurements on 249 pairs, whatever face was measured and with a pair's two barriers related by its measured gap, and were 0.45 eV off for electrons and 0.53 for holes (root mean square), with the largest misses on wide gaps. Their differences between two substrates under one metal beat predicting none, though for electrons only narrowly without the gaps of over 5 eV, but those between two metals on one substrate didn't: they were 0.44 eV off against 0.38, though 70% of those measured at 0.2 eV or more had the right sign. The works were compared with those of 62 pairs, mostly from liquid drops on ceramics or glass and then raised by 28% (the median by which the solid metals' calculated surface energies exceed their liquids' measured surface tensions), and were 0.76 J/m² too high on average, most of all on nitrides, SiC and diamond, and their differences were worse than predicting none (1.04 against 0.54 J/m²). The dipole is unchecked. Where two metals' barriers were calculated to differ by 0.65 eV or more, the measured difference was typically a third of that, so a ranking of metals is the calculation's, and may not hold in real contacts. The 25 electron barriers that were calculated at 0.6 eV or less, with 1.5 eV or more for holes, were 0.5 eV too low on average. About a fifth of the library was added after this comparison: most of its magnets, ordered alloys and semimetals, every crystal of over 24 atoms, and those with Pr, Nd or a noble gas. Eleven electron barriers with those metals, seven of them Cr's, were then 0.77 eV off, or 0.43 without Cr on BN, which was 2.2 eV too low. Three more were stopped unfinished.", "properties": {"electron barrier": {"bar": "missed, with an error in a change of substrate of 0.63 eV, against a bar of 0.40 and 1.31 for predicting no change", "least_change_taken_as_resolved": "0.65 eV"}, "hole barrier": {"bar": "missed, with an error in a change of substrate of 0.80 eV, against a bar of 0.40 and 1.71 for predicting no change", "least_change_taken_as_resolved": "0.8 eV"}}, "failed": {"a barrier's change between two metals on one substrate": "an error of 0.44 eV, against a bar of 0.40 and 0.38 for predicting no change", "work of separation": "an error in a change of 1.04 J/m², against a bar of 0.45 and 0.54 for predicting no change"}}, "known_limit": "Against measurements of liquid metals on crystals with a gap, this method's works of separation did worse than predicting no change. They are those of ideal, clean faces, and can be many times the measured ones, above all on diamond, SiC and nitrides. Our DFT code often warns that a k-mesh, which is shifted off Γ, lacks the crystal's symmetry. For 107 bulk crystals with that warning, the HSE06 gaps were within 0.1 eV of VASP's. Its effect on the slabs is untested.", "warnings": ["r²SCAN often makes a magnetic metal's moments too large, as it may Co₂FeGa's.", "Nothing tests how far the two crystals would react in time, or whether this interface could be grown. Other faces, endings or oxygen contents can give very different values."], "caution": "Some of these results are doubtful; see the notes after them.", "substrate": {"formula": "MgSiAs2", "space_group": "I-42d", "lattice_lengths_A": [5.901, 5.901, 10.67], "face": "(101)", "cells_in_the_ending": 2, "outer_planes_before_relaxing": "As, Mg₂ at 0.6 Å, As₂ at 1.5 Å, Si₂ at 1.9 Å", "on_the_relaxed_bare_face": "each element's outermost atom lies at a depth of 0.0 Å for As, 0.7 Å for Mg and 1.6 Å for Si", "hse06_gap_eV": 1.76, "r2scan_rvv10_gap_without_spin_orbit_coupling_eV": 1.47, "spin_orbit_coupling_included": true, "bare_ionisation_energy_eV": 4.95, "bare_electron_affinity_eV": 3.19}, "film": {"formula": "Co2FeGa", "space_group": "Fm-3m", "lattice_lengths_A": [5.653, 5.653, 5.653], "face": "(110)", "cells_in_the_ending": 1, "outer_planes_before_relaxing": "Co₂FeGa, Co₂FeGa at 2.0 Å", "on_the_relaxed_bare_face": "each element's outermost atom lies at a depth of 0.0 Å for Ga, 0.0 Å for Co and 0.2 Å for Fe", "note": "The lattice lengths are the unstrained crystal's, and the bare levels the strained film's.", "bare_work_function_eV": 4.77}, "fit": "3 cells of Co₂FeGa(110) on 2 of MgSiAs₂(101), with [001] along [010], in 71.9 Å² and 152 atoms; the film is strained by +4.4% and +1.7% in the plane and −3.3% along its normal", "values": {"electron_barrier_eV": 1.09, "hole_barrier_eV": 0.67, "work_of_separation_J_per_m2": 2.01, "shortest_distance_across_A": 2.21, "interface_dipole_eV": 0.49}, "standard_errors": {}, "definitions": {"electron_barrier_eV": "The substrate's conduction edge less the Fermi level.", "hole_barrier_eV": "The Fermi level less the substrate's valence edge.", "work_of_separation_J_per_m2": "The energy to part the interface into two relaxed slabs, with the film still strained.", "shortest_distance_across_A": "The shortest distance between an atom of the substrate and one of the film.", "interface_dipole_eV": "How far joining raises the film's levels against the substrate's, from where a common vacuum level puts them."}, "search": ["the learned potential PET-MAD, with D3's dispersion, relaxed 32 placings of 2 pairs of endings, and has a work of separation of 2.20 J/m² for this one", "MgSiAs₂(101) is made neutral by a partly filled outer plane, and ends, before relaxing and in 2 cells of its face, in As, Mg₂ at 0.6 Å, As₂ at 1.5 Å, Si₂ at 1.9 Å", "Co₂FeGa ends, before relaxing and in one cell of its face, in Co₂FeGa, Co₂FeGa at 2.0 Å", "the potential has no spin, and was given Ni in place of Co and Cr in place of Fe", "in the search, magnetic Co₂FeGa kept its bulk's structure throughout"], "other_endings": ["in the same DFT with MgSiAs₂ ending in Mg, As at 0.6 Å, Mg at 1.3 Å, As₂ at 2.1 Å, which ranks 0.23 J/m² behind: electron barrier 0.62 eV, hole barrier 1.14 eV, dipole +0.65 eV and work of separation 1.68 J/m², with a bare ionisation energy of 5.25 eV for MgSiAs₂ and Co–As nearest across (its joined cell's furthest atom, of Mg, moved 2.59 Å; less sure, for a rearranged joined cell)"], "bonding": "shortest distance across 2.21 Å (Co–Si, the film's atom first); contacts within 1.17 times their covalent radii and 0.7 Å of both atoms' shortest: Co–Si 2.8 per nm² at 2.21–2.22 Å, Co–As 5.6 per nm² at 2.29–2.42 Å, Fe–Si 2.8 per nm² at 2.52–2.64 Å, Fe–As 5.6 per nm² at 2.56–2.81 Å, Ga–As 1.4 per nm² at 2.63 Å, Ga–Mg 2.8 per nm² at 2.69–2.80 Å, Fe–Mg 1.4 per nm² at 2.80 Å, Co–Mg 2.8 per nm² at 2.82–2.90 Å", "magnetism": ["bulk Co₂FeGa is ferromagnetic, with 1.2 µB on Co and 2.9 µB on Fe and 5.1 µB for each formula unit, which came lowest from 10 collinear starts in VASP's r²SCAN before it was relaxed, by 144 meV for each magnetic atom; longer and non-collinear orders weren't tried, and the real crystal's may differ", "in our DFT code's spheres, which differ from VASP's, its magnetic atoms nearest the interface have 1.1 to 1.5 µB on Co and 3.0 to 3.1 µB on Fe, against 1.8 µB on Co and 3.1 µB on Fe at the bare face; inside the slab they have 1.4 µB on Co and 3.0 µB on Fe", "with spins started as in the bulk, the joined cell has 98.8 µB, and its parts 103.8"], "moments_of_the_structures_atoms_bohr_magnetons": [-0.0, -0.0, -0.0, 0.0, -0.0, -0.0, -0.0, -0.0, -0.0, 0.0, -0.0, -0.0, -0.0, -0.0, 0.0, 0.0, -0.0, -0.0, -0.0, -0.0, 0.0, -0.0, 0.0, -0.0, -0.0, -0.0, 0.0, -0.0, 0.0, -0.0, -0.0, -0.0, 0.0, -0.0, 0.0, -0.0, -0.0, 0.0, -0.0, -0.0, 0.0, -0.0, -0.0, 0.0, -0.0, 0.0, -0.0, -0.0, -0.0, 0.0, -0.0, 0.0, -0.0, -0.0, -0.0, 0.0, -0.0, 0.0, -0.0, -0.0, -0.0, 0.0, 0.0, -0.0, -0.0, -0.0, -0.0, -0.01, -0.0, -0.01, -0.01, -0.03, -0.01, -0.08, 0.01, 0.02, 0.01, -0.0, -0.01, -0.0, 1.71, 1.71, 3.13, -0.08, 1.44, 1.44, 2.96, -0.06, 1.36, 1.37, 2.97, -0.06, 1.33, 1.34, 2.98, -0.06, 1.44, 1.44, 2.94, -0.06, 1.5, 1.35, 3.07, -0.06, 1.7, 1.7, 3.13, -0.08, 1.44, 1.44, 2.96, -0.06, 1.36, 1.37, 2.97, -0.06, 1.38, 1.34, 2.97, -0.06, 1.47, 1.47, 2.89, -0.06, 1.45, 1.53, 3.02, -0.06, 1.71, 1.7, 3.13, -0.08, 1.45, 1.43, 2.96, -0.06, 1.36, 1.38, 2.97, -0.06, 1.36, 1.38, 3.0, -0.06, 1.52, 1.53, 2.95, -0.06, 1.09, 1.19, 2.98, -0.04], "structure": {"cell_A": [[5.901, 0.0, 0.0], [0.0, 12.193, 0.0], [0.0, 0.0, 50.4]], "symbols": "As Mg Mg As As Si Si As As Si Si As As Mg Mg As As Mg Mg As As Si Si As As Si Si As As Mg Mg As As Mg Mg As As Si Si As As Si Si As As Mg Mg As As Mg Mg As As Si Si As As Si Si As As Mg Mg As As Mg Mg As As Si Si As As Si Si As As Mg Mg As Co Co Fe Ga Co Co Fe Ga Co Co Fe Ga Co Co Fe Ga Co Co Fe Ga Co Co Fe Ga Co Co Fe Ga Co Co Fe Ga Co Co Fe Ga Co Co Fe Ga Co Co Fe Ga Co Co Fe Ga Co Co Fe Ga Co Co Fe Ga Co Co Fe Ga Co Co Fe Ga Co Co Fe Ga Co Co Fe Ga", "substrate_atoms": 80, "positions_from_the_learned_potential_A": [[3.88, 5.14, 7.01], [3.27, 7.62, 7.83], [0.9, 1.24, 8.1], [4.47, 9.98, 8.01], [1.82, 3.89, 8.14], [2.84, 11.67, 8.6], [5.69, 5.37, 8.66], [1.03, 7.4, 9.15], [4.35, 1.26, 9.32], [5.78, 9.34, 9.91], [3.11, 3.17, 10.05], [1.51, 10.97, 10.48], [4.46, 4.98, 10.61], [0.03, 0.72, 11.36], [2.78, 6.97, 11.22], [4.62, 8.75, 11.92], [1.72, 2.64, 11.91], [2.95, 10.63, 12.6], [0.0, 4.53, 12.6], [4.43, 0.42, 13.43], [1.48, 6.52, 13.43], [2.95, 2.2, 13.89], [0.0, 8.29, 13.89], [1.26, 10.17, 14.54], [4.21, 4.08, 14.54], [0.0, 12.06, 15.18], [2.95, 5.96, 15.18], [1.48, 1.64, 15.64], [4.43, 7.74, 15.64], [0.0, 3.63, 16.48], [2.95, 9.72, 16.48], [4.64, 11.6, 17.12], [1.69, 5.51, 17.12], [2.95, 1.29, 17.77], [0.0, 7.39, 17.77], [4.43, 3.28, 18.6], [1.48, 9.37, 18.6], [2.95, 5.05, 19.06], [0.0, 11.15, 19.06], [1.26, 0.84, 19.7], [4.21, 6.93, 19.7], [0.0, 2.72, 20.35], [2.95, 8.82, 20.35], [1.48, 4.5, 20.81], [4.43, 10.59, 20.81], [0.0, 6.48, 21.64], [2.95, 0.38, 21.64], [4.64, 2.27, 22.28], [1.69, 8.36, 22.28], [2.95, 4.15, 22.93], [0.0, 10.24, 22.93], [4.43, 6.13, 23.76], [1.48, 0.03, 23.76], [2.95, 7.91, 24.22], [0.0, 1.81, 24.22], [1.26, 3.69, 24.87], [4.21, 9.79, 24.87], [0.0, 5.57, 25.51], [2.95, 11.67, 25.51], [1.48, 7.35, 25.97], [4.43, 1.26, 25.97], [0.0, 9.34, 26.8], [2.95, 3.24, 26.8], [4.62, 5.19, 27.43], [1.73, 11.12, 27.52], [3.08, 7.23, 28.11], [0.01, 0.76, 27.98], [4.59, 9.04, 29.32], [1.4, 2.8, 28.69], [2.97, 10.68, 29.54], [0.13, 4.66, 29.25], [1.17, 6.66, 29.88], [4.17, 0.51, 29.88], [1.72, 6.21, 32.1], [3.08, 2.57, 30.26], [1.84, 10.22, 31.91], [4.45, 4.34, 30.95], [0.16, 0.01, 31.47], [4.66, 7.13, 31.23], [1.72, 2.24, 32.07], [3.19, 8.51, 43.39], [0.24, 0.38, 43.39], [4.67, 10.54, 43.39], [1.72, 10.54, 43.39], [0.24, 10.54, 41.46], [3.19, 10.54, 41.46], [1.72, 8.51, 41.46], [4.67, 0.38, 41.46], [3.19, 0.38, 39.52], [0.24, 8.51, 39.52], [4.67, 10.54, 39.52], [1.72, 10.54, 39.52], [0.24, 10.54, 37.59], [3.19, 10.54, 37.59], [1.72, 8.51, 37.59], [4.67, 8.51, 37.59], [3.19, 8.51, 35.66], [0.24, 8.51, 35.66], [4.67, 10.54, 35.66], [1.72, 10.54, 35.66], [0.24, 10.54, 33.73], [3.19, 10.54, 33.73], [1.72, 8.51, 33.73], [4.67, 8.51, 33.73], [3.19, 0.38, 43.39], [0.24, 4.44, 43.39], [4.67, 2.41, 43.39], [1.72, 2.41, 43.39], [0.24, 2.41, 41.46], [3.19, 2.41, 41.46], [1.72, 0.38, 41.46], [4.67, 4.44, 41.46], [3.19, 4.44, 39.52], [0.24, 0.38, 39.52], [4.67, 2.41, 39.52], [1.72, 2.41, 39.52], [0.24, 2.41, 37.59], [3.19, 2.41, 37.59], [1.72, 0.38, 37.59], [4.67, 0.38, 37.59], [3.19, 0.38, 35.66], [0.24, 0.38, 35.66], [4.67, 2.41, 35.66], [1.72, 2.41, 35.66], [0.24, 2.41, 33.73], [3.19, 2.41, 33.73], [1.72, 0.38, 33.73], [4.67, 0.38, 33.73], [3.19, 4.44, 43.39], [0.24, 8.51, 43.39], [4.67, 6.47, 43.39], [1.72, 6.47, 43.39], [0.24, 6.47, 41.46], [3.19, 6.47, 41.46], [1.72, 4.44, 41.46], [4.67, 8.51, 41.46], [3.19, 8.51, 39.52], [0.24, 4.44, 39.52], [4.67, 6.47, 39.52], [1.72, 6.47, 39.52], [0.24, 6.47, 37.59], [3.19, 6.47, 37.59], [1.72, 4.44, 37.59], [4.67, 4.44, 37.59], [3.19, 4.44, 35.66], [0.24, 4.44, 35.66], [4.67, 6.47, 35.66], [1.72, 6.47, 35.66], [0.24, 6.47, 33.73], [3.19, 6.47, 33.73], [1.72, 4.44, 33.73], [4.67, 4.44, 33.73]], "relaxed_positions_A": [[3.88, 5.14, 7.01], [3.27, 7.62, 7.83], [0.9, 1.24, 8.1], [4.47, 9.98, 8.01], [1.82, 3.89, 8.14], [2.84, 11.67, 8.6], [5.69, 5.37, 8.66], [1.03, 7.4, 9.15], [4.35, 1.26, 9.32], [5.78, 9.34, 9.91], [3.11, 3.17, 10.05], [1.51, 10.97, 10.48], [4.46, 4.98, 10.61], [0.03, 0.72, 11.36], [2.78, 6.97, 11.22], [4.62, 8.75, 11.92], [1.72, 2.64, 11.91], [2.95, 10.63, 12.6], [0.0, 4.53, 12.6], [4.43, 0.42, 13.43], [1.48, 6.52, 13.43], [2.95, 2.2, 13.89], [0.0, 8.29, 13.89], [1.26, 10.17, 14.54], [4.21, 4.08, 14.54], [0.0, 12.06, 15.18], [2.95, 5.96, 15.18], [1.48, 1.64, 15.64], [4.43, 7.74, 15.64], [0.0, 3.63, 16.48], [2.95, 9.72, 16.48], [4.64, 11.6, 17.12], [1.69, 5.51, 17.12], [2.95, 1.29, 17.77], [0.0, 7.39, 17.77], [4.43, 3.28, 18.6], [1.48, 9.37, 18.6], [2.95, 5.05, 19.06], [0.0, 11.15, 19.06], [1.26, 0.84, 19.7], [4.21, 6.93, 19.7], [0.0, 2.72, 20.35], [2.95, 8.82, 20.35], [1.48, 4.5, 20.81], [4.43, 10.59, 20.81], [0.0, 6.48, 21.64], [2.95, 0.38, 21.64], [4.64, 2.27, 22.28], [1.69, 8.36, 22.28], [2.95, 4.15, 22.93], [0.0, 10.24, 22.93], [4.43, 6.13, 23.76], [1.48, 0.03, 23.76], [2.95, 7.91, 24.22], [0.0, 1.81, 24.22], [1.26, 3.69, 24.87], [4.21, 9.79, 24.87], [0.0, 5.57, 25.51], [2.95, 11.67, 25.51], [1.48, 7.35, 25.97], [4.43, 1.26, 25.97], [0.0, 9.34, 26.8], [2.95, 3.24, 26.8], [4.62, 5.18, 27.44], [1.73, 11.13, 27.52], [3.1, 7.26, 28.08], [0.05, 0.8, 27.95], [4.59, 9.05, 29.31], [1.42, 2.82, 28.73], [3.0, 10.73, 29.53], [0.13, 4.68, 29.27], [1.19, 6.68, 29.84], [4.21, 0.54, 29.84], [1.75, 6.38, 32.07], [3.08, 2.53, 30.3], [1.95, 10.45, 31.86], [4.4, 4.37, 30.92], [0.16, 0.2, 31.52], [4.72, 7.17, 31.27], [1.73, 2.37, 32.18], [3.27, 8.51, 43.46], [0.31, 0.38, 43.46], [4.74, 10.54, 43.46], [1.79, 10.54, 43.46], [0.31, 10.54, 41.52], [3.27, 10.54, 41.52], [1.79, 8.51, 41.52], [4.74, 0.38, 41.52], [3.27, 0.38, 39.59], [0.31, 8.51, 39.59], [4.74, 10.54, 39.59], [1.79, 10.54, 39.59], [0.32, 10.53, 37.63], [3.27, 10.54, 37.63], [1.79, 8.51, 37.63], [4.74, 8.51, 37.62], [3.25, 8.52, 35.64], [0.34, 8.52, 35.64], [4.76, 10.53, 35.67], [1.78, 10.54, 35.68], [0.34, 10.57, 33.66], [3.28, 10.53, 33.74], [1.79, 8.51, 33.64], [4.76, 8.54, 33.72], [3.27, 0.38, 43.46], [0.31, 4.45, 43.46], [4.74, 2.41, 43.46], [1.79, 2.41, 43.46], [0.31, 2.41, 41.52], [3.27, 2.41, 41.52], [1.79, 0.38, 41.52], [4.74, 4.45, 41.52], [3.27, 4.45, 39.59], [0.31, 0.38, 39.59], [4.74, 2.41, 39.59], [1.79, 2.41, 39.59], [0.32, 2.42, 37.65], [3.26, 2.42, 37.65], [1.79, 0.38, 37.66], [4.75, 0.37, 37.65], [3.24, 0.38, 35.72], [0.35, 0.38, 35.69], [4.74, 2.42, 35.76], [1.8, 2.43, 35.7], [0.16, 2.38, 33.84], [3.4, 2.41, 33.8], [1.86, 0.34, 33.74], [4.67, 0.31, 33.82], [3.27, 4.45, 43.46], [0.31, 8.51, 43.46], [4.74, 6.48, 43.46], [1.79, 6.48, 43.46], [0.31, 6.48, 41.52], [3.27, 6.48, 41.52], [1.79, 4.45, 41.52], [4.74, 8.51, 41.52], [3.27, 8.51, 39.59], [0.31, 4.45, 39.59], [4.74, 6.48, 39.59], [1.79, 6.48, 39.59], [0.31, 6.48, 37.62], [3.27, 6.48, 37.63], [1.79, 4.46, 37.61], [4.73, 4.45, 37.62], [3.29, 4.46, 35.59], [0.29, 4.45, 35.62], [4.73, 6.49, 35.68], [1.8, 6.48, 35.67], [0.3, 6.52, 33.73], [3.26, 6.53, 33.69], [1.76, 4.46, 33.71], [4.78, 4.54, 33.52]], "largest_force_eV_per_A": 0.07}, "notes_on_the_results": {"warnings": ["MgSiAs₂'s bare levels, and so the dipole, are those of its partly filled plane, and may be far from a real surface's. So may the line-up, where the crystals hardly bond.", "The joined cell has rearranged, moving an atom of Si in MgSiAs₂ by 3.0 Å, and another search could end elsewhere.", "The crystals have begun to react or mix, and the values include that. These atoms have lost at least half of their shortest bonds to their own crystal, and are bonded to the other: 1 Si of MgSiAs₂ (from As to Co)."]}, "run_times": ["structure search with the learned potential PET-MAD and D3 (152 atoms): 509 s on 16 vCPUs (AMD EPYC).", "r²SCAN+rVV10 potentials and edges of a bulk crystal in our DFT code (8 atoms): 14 s on 16 vCPUs (Intel Xeon).", "HSE06 band edges of a bulk crystal in our DFT code (8 atoms): 16 s on 16 vCPUs (AMD EPYC).", "r²SCAN+rVV10 relaxation of a slab in our DFT code, 3 runs (152 atoms): 2,893 to 3,997 s each on 60 vCPUs (AMD EPYC, Intel Xeon).", "r²SCAN+rVV10 single point of a slab in our DFT code, 2 runs (152 atoms): 1,469 to 2,152 s each on 60 vCPUs (Intel Xeon).", "r²SCAN+rVV10 relaxation of a slab in our DFT code, 3 runs (72 to 80 atoms): 109 to 264 s each on 16 vCPUs (AMD EPYC, Intel Xeon).", "r²SCAN+rVV10 single point of a slab in our DFT code, 3 runs (72 to 80 atoms): 97 to 135 s each on 16 vCPUs (AMD EPYC, Intel Xeon).", "r²SCAN+rVV10 relaxation of a slab in our DFT code, with no result as it stopped with an error, 6 runs: 620 to 1,444 s each on 16 vCPUs (AMD EPYC)."]}